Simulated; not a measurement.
{"series": "The slip by 1/2[1 -1 0] on (1 1 1), in the shuffle set in zinc-blende crystals", "what_changes": "the crystal", "about": "These values are gathered from the members' own records, and the series may have further members that aren't given here. A pair of members is compared in the methods that have both. The methods disagree on it if two put it in opposite orders, each by more than any stated margin, and it's otherwise too close to tell if one is within that margin. Signs are counted likewise. A percentage is null where the mean size is within the margin. Agreement between methods doesn't show that they're right.", "quantities": [{"quantity": "the highest energy on the straight path, in mJ/m²", "methods_and_checks": ["r²SCAN relaxed a member in our DFT code, with plane waves and PAW, and any other functional is a single point on that structure, scaled to its own volume but for HSE06 and TASK. The energy of slip hasn't been checked against measurements."], "members": [{"member": "BeSe", "r2SCAN": 1443.0, "HSE06": 1470.0, "PBEsol": 1351.0, "LDA": 1409.0}, {"member": "BeTe", "r2SCAN": 1183.0, "HSE06": 1219.0, "PBEsol": 1123.0, "LDA": 1170.0}, {"member": "BN", "r2SCAN": 7524.0, "HSE06": 7792.0, "PBEsol": 7115.0, "LDA": 7367.0}, {"member": "BP", "r2SCAN": 3733.0, "HSE06": 3944.0, "PBEsol": 3481.0, "LDA": 3580.0}, {"member": "BAs", "r2SCAN": 3134.0, "HSE06": 3365.0, "PBEsol": 2940.0, "LDA": 3037.0}, {"member": "AlN", "r2SCAN": 2695.0, "HSE06": 2678.0, "PBEsol": 2403.0, "LDA": 2502.0}, {"member": "AlP", "r2SCAN": 1409.0, "HSE06": 1396.0, "PBEsol": 1163.0, "LDA": 1197.0}, {"member": "AlAs", "r2SCAN": 1260.0, "HSE06": 1240.0, "PBEsol": 1026.0, "LDA": 1064.0}, {"member": "AlSb", "r2SCAN": 1011.0, "HSE06": 1021.0, "PBEsol": 817.0, "LDA": 847.0}, {"member": "SiC", "r2SCAN": 4159.0, "HSE06": 4226.0, "PBEsol": 3716.0, "LDA": 3839.0, "r2SCAN in VASP": 4188.0}, {"member": "ZnS", "r2SCAN": 986.0, "HSE06": 957.0, "PBEsol": 937.0, "LDA": 995.0}, {"member": "ZnSe", "r2SCAN": 866.0, "HSE06": 840.0, "PBEsol": 807.0, "LDA": 860.0}, {"member": "ZnTe", "r2SCAN": 772.0, "HSE06": 746.0, "PBEsol": 718.0, "LDA": 767.0}, {"member": "GaN", "r2SCAN": 2528.0, "HSE06": 2586.0, "PBEsol": 2346.0, "LDA": 2474.0}, {"member": "GaP", "r2SCAN": 1587.0, "HSE06": 1580.0, "PBEsol": 1381.0, "LDA": 1435.0}, {"member": "GaAs", "note": "In HSE06 our DFT code warned of gap_may_close. That is a numerical caution on a cell with little or no gap, and not a finding.", "r2SCAN": 1350.0, "HSE06": 1347.0, "PBEsol": 1150.0, "LDA": 1202.0}, {"member": "GaSb", "note": "In HSE06 our DFT code warned of gap_may_close. That is a numerical caution on a cell with little or no gap, and not a finding.", "r2SCAN": 1058.0, "HSE06": 1098.0, "PBEsol": 871.0, "LDA": 910.0}, {"member": "CdS", "r2SCAN": 545.0, "HSE06": 597.0, "PBEsol": 534.0, "LDA": 552.0}, {"member": "CdSe", "r2SCAN": 495.0, "HSE06": 536.0, "PBEsol": 472.0, "LDA": 491.0}, {"member": "CdTe", "r2SCAN": 485.0, "HSE06": 511.0, "PBEsol": 458.0, "LDA": 487.0}, {"member": "InP", "r2SCAN": 1016.0, "HSE06": 1064.0, "PBEsol": 899.0, "LDA": 932.0}, {"member": "InAs", "note": "In HSE06 our DFT code warned of gap_may_close. That is a numerical caution on a cell with little or no gap, and not a finding.", "r2SCAN": 869.0, "HSE06": 907.0, "PBEsol": 744.0, "LDA": 777.0}, {"member": "InSb", "note": "In HSE06 our DFT code warned of gap_may_close. That is a numerical caution on a cell with little or no gap, and not a finding.", "r2SCAN": 739.0, "HSE06": 778.0, "PBEsol": 617.0, "LDA": 647.0}], "agreement": {"margin": 5.0, "all methods": {"on_each_member's_sign": {"agree": 23, "disagree": 0}, "on_each_pair's_order": {"agree": 242, "disagree": 8, "too_close_to_tell": 3}}, "HSE06 against r2SCAN": {"on_each_member's_sign": {"agree": 23, "disagree": 0}, "on_each_pair's_order": {"agree": 250, "disagree": 1, "too_close_to_tell": 2}, "mean_difference": 45.7, "mean_absolute_difference_as_percent_of_the_mean_size": 3.3, "mean_absolute_difference_in_changes_between_members_as_percent_of_their_mean_size": 5.3}, "PBEsol against r2SCAN": {"on_each_member's_sign": {"agree": 23, "disagree": 0}, "on_each_pair's_order": {"agree": 246, "disagree": 5, "too_close_to_tell": 2}, "mean_difference": -164.0, "mean_absolute_difference_as_percent_of_the_mean_size": 9.2, "mean_absolute_difference_in_changes_between_members_as_percent_of_their_mean_size": 8.6}, "LDA against r2SCAN": {"on_each_member's_sign": {"agree": 23, "disagree": 0}, "on_each_pair's_order": {"agree": 243, "disagree": 6, "too_close_to_tell": 4}, "mean_difference": -100.0, "mean_absolute_difference_as_percent_of_the_mean_size": 5.7, "mean_absolute_difference_in_changes_between_members_as_percent_of_their_mean_size": 6.6}}}, {"quantity": "the highest energy on the path that relaxes sideways, in mJ/m²", "methods_and_checks": ["r²SCAN relaxed a member in our DFT code, with plane waves and PAW, and any other functional is a single point on that structure, scaled to its own volume but for HSE06 and TASK. The energy of slip hasn't been checked against measurements."], "members": [{"member": "BeSe", "r2SCAN": 1311.0, "HSE06": 1342.0, "PBEsol": 1213.0, "LDA": 1264.0}, {"member": "BeTe", "r2SCAN": 1078.0, "HSE06": 1115.0, "PBEsol": 1004.0, "LDA": 1045.0}, {"member": "BN", "r2SCAN": 7031.0, "HSE06": 7268.0, "PBEsol": 6608.0, "LDA": 6836.0}, {"member": "BP", "r2SCAN": 3550.0, "HSE06": 3756.0, "PBEsol": 3275.0, "LDA": 3364.0}, {"member": "BAs", "r2SCAN": 2962.0, "HSE06": 3174.0, "PBEsol": 2732.0, "LDA": 2818.0}, {"member": "AlP", "r2SCAN": 1277.0, "HSE06": 1260.0, "PBEsol": 1027.0, "LDA": 1058.0}, {"member": "AlAs", "r2SCAN": 1148.0, "HSE06": 1127.0, "PBEsol": 912.0, "LDA": 946.0}, {"member": "AlSb", "r2SCAN": 931.0, "HSE06": 941.0, "PBEsol": 733.0, "LDA": 760.0}, {"member": "SiC", "r2SCAN": 3808.0, "HSE06": 3830.0, "PBEsol": 3341.0, "LDA": 3451.0, "r2SCAN in VASP": 3841.0}, {"member": "ZnS", "r2SCAN": 854.0, "HSE06": 839.0, "PBEsol": 817.0, "LDA": 867.0}, {"member": "ZnSe", "r2SCAN": 758.0, "HSE06": 745.0, "PBEsol": 707.0, "LDA": 751.0}, {"member": "ZnTe", "r2SCAN": 688.0, "HSE06": 671.0, "PBEsol": 632.0, "LDA": 673.0}, {"member": "GaP", "r2SCAN": 1470.0, "HSE06": 1466.0, "PBEsol": 1263.0, "LDA": 1313.0}, {"member": "GaAs", "note": "In HSE06 our DFT code warned of gap_may_close. That is a numerical caution on a cell with little or no gap, and not a finding.", "r2SCAN": 1251.0, "HSE06": 1251.0, "PBEsol": 1052.0, "LDA": 1098.0}, {"member": "GaSb", "note": "In HSE06 our DFT code warned of gap_may_close. That is a numerical caution on a cell with little or no gap, and not a finding.", "r2SCAN": 981.0, "HSE06": 1028.0, "PBEsol": 782.0, "LDA": 814.0}, {"member": "CdTe", "r2SCAN": 407.0, "HSE06": 447.0, "PBEsol": 388.0, "LDA": 408.0}, {"member": "InP", "r2SCAN": 904.0, "HSE06": 958.0, "PBEsol": 792.0, "LDA": 822.0}, {"member": "InAs", "note": "In HSE06 our DFT code warned of gap_may_close. That is a numerical caution on a cell with little or no gap, and not a finding.", "r2SCAN": 778.0, "HSE06": 822.0, "PBEsol": 660.0, "LDA": 687.0}, {"member": "InSb", "note": "In HSE06 our DFT code warned of gap_may_close. That is a numerical caution on a cell with little or no gap, and not a finding.", "r2SCAN": 671.0, "HSE06": 721.0, "PBEsol": 545.0, "LDA": 568.0}], "agreement": {"margin": 5.0, "all methods": {"on_each_member's_sign": {"agree": 19, "disagree": 0}, "on_each_pair's_order": {"agree": 162, "disagree": 9}}, "HSE06 against r2SCAN": {"on_each_member's_sign": {"agree": 19, "disagree": 0}, "on_each_pair's_order": {"agree": 169, "disagree": 2}, "mean_difference": 47.5, "mean_absolute_difference_as_percent_of_the_mean_size": 3.4, "mean_absolute_difference_in_changes_between_members_as_percent_of_their_mean_size": 5.5}, "PBEsol against r2SCAN": {"on_each_member's_sign": {"agree": 19, "disagree": 0}, "on_each_pair's_order": {"agree": 163, "disagree": 8}, "mean_difference": -178.0, "mean_absolute_difference_as_percent_of_the_mean_size": 10.6, "mean_absolute_difference_in_changes_between_members_as_percent_of_their_mean_size": 9.4}, "LDA against r2SCAN": {"on_each_member's_sign": {"agree": 19, "disagree": 0}, "on_each_pair's_order": {"agree": 163, "disagree": 8}, "mean_difference": -122.0, "mean_absolute_difference_as_percent_of_the_mean_size": 7.4, "mean_absolute_difference_in_changes_between_members_as_percent_of_their_mean_size": 7.4}}}]}